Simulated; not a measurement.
{"property": "cleavage with guests", "host": "CoSi2", "host_structure": "fluorite-type", "plane": "(1 1 1)", "guest": "Ti on Co sites", "coverage": "2.05 per nm², which is 1 in 4 of the plane's own cells", "series": ["The cleavage of fluorite-type CoSi2 on (1 1 1), with guests on Co sites, 1 in 4 cells", "The cleavage of fluorite-type CoSi2 on (1 1 1), with Ti on Co sites"], "definition": "The guests lie in an ordered sheet at the cut. The work of separation is the energy to part the crystal at a cut, per unit area, and so is the sum of the two new faces' energies. The rigid one moves the two sides apart with no atom relaxed, and the traction is its slope with the opening. The relaxed work's change for each guest is the guest's energy on the new face less that in the crystal, which is the segregation energy in Rice and Wang's theory of embrittlement. A negative one weakens the crystal. The number of guests is fixed, as in a fast fracture, and every cell is neutral. The relaxed work takes them from their lowest form in the crystal to their lowest on a face, and the rigid one parts the crystal as it has relaxed around them. The rigid values are those of one cut. The cut one layer further along, or one that leaves the guests on the other half, can be weaker. Other defects of the same atoms in the crystal, such as an interstitial guest beside a vacancy, weren't searched, and may be lower. The z axis is the plane's normal, so a slab's upper face is (1 1 1).", "method": "r²SCAN in VASP 6.6.1 (a patched build), on 48 sites that are 12.3 Å thick, in a cell of 7.51 × 7.51 Å at 60°, with about 12.5 Å of vacuum once they're apart. The learned potential PET-MAD ranked the plane's cuts, of which r²SCAN's lowest was taken, and searched the clean faces for a reconstruction in this cell. It then relaxed the guest from the faces' outermost Co sites, and from each sort of Co site in the crystal, in 22 relaxations. r²SCAN relaxed the lowest forms, and every value and structure here is DFT's. In the crystal the plane's lattice and the cell's lean were held, and its height relaxed on the coarser mesh, so the traction at no opening isn't quite zero. Moments were tried with the guest in the crystal and on a face. In the guest's relaxations, the host's own atoms were given moments only on a face whose clean form has some. Proposed forms in which a layer peels off were left out, since in a metastable crystal they begin another phase. So were clean faces on which the search's heat or hard shakes had put an atom on another element's site, or sunk one metal below another, which takes diffusion. The slab's middle, with 16 of its atoms, was held as in the crystal. The rest was relaxed on 12 k-points, and the energy is on 36 k-points, with Methfessel–Paxton smearing of 0.2 eV and, where its faces differ, a dipole correction. A relaxation had that only if the slab has a gap and its two vacuum levels differ by over 1 eV. The closed cell has the same points in the plane, and its cut was opened by lengthening its third vector, with fewer points along that as it opens, which can move the curve's tail by up to 3% of the work. All values are from plane waves to 600 eV and the PAW datasets Co_sv_GW, Si and Ti_sv_GW. Stresses were corrected for the basis's Pulay stress. Moments, parallel on each face, were tried on any d elements among the atoms that lose bonds. A magnetic state is given if it's over 4 meV lower, so where moments are just setting in, a traction can be too high by a few per cent of the peak. PBEsol, RPBE and r²SCAN+rVV10 repeated the key energies, and the traction at r²SCAN's peak, as single points on its structures, strained to their own lattices, but for r²SCAN+rVV10, which is on r²SCAN's. The other functionals had the starting moments of r²SCAN's magnetic states, and tried no others. Bader's charges are from critic2. Neighbours are listed out to 2.81 Å, or to 1.22 times the nearest one's distance if that is more, and gaps are those on the k-mesh. There is no spin–orbit coupling, zero-point motion or temperature.", "known_errors": "Values of this sort haven't been checked against measurements. In a few tests, a finer k-mesh, a thicker slab or single points in a second code, our DFT code, moved a guest's change in the relaxed work by about 0.01 eV, or under 1% of its cell's work. A harder search of 9 random cases moved none by over 0.01 eV. Those forms are included, but a face, or a guest on a site, may have a lower one too. The changes in the rigid work and the traction depend far more on the guest's form, and on how it lies to the cut: with N in AlN, two equally low forms give the first as 0.0 and −1.0 eV. ", "agreement_on_that_change": "The methods agree on the sign. They span 0.28 eV, or 25% of their mean size.", "change_in_the_rigid_work_eV_per_guest": {"r2SCAN": -0.68, "PBEsol": -0.57, "RPBE": -0.53, "r2SCAN+rVV10": -0.7}, "change_in_the_peak_traction_percent": {"r2SCAN": -3.8, "PBEsol": -2.4, "RPBE": -2.1, "r2SCAN+rVV10": -4.1}, "agreement_on_the_traction's_change": "The methods agree on the sign. They span 2 percentage points, or 65% of their mean size.", "relaxed_work_of_separation_J_per_m2": {"with_guests": {"r2SCAN": 2.96, "PBEsol": 3.07, "RPBE": 2.32, "r2SCAN+rVV10": 3.44}, "clean": {"r2SCAN": 3.36, "PBEsol": 3.42, "RPBE": 2.63, "r2SCAN+rVV10": 3.84}}, "peak_traction_GPa": {"with_guests": {"r2SCAN": 29.6, "PBEsol": 28.5, "RPBE": 24.6, "r2SCAN+rVV10": 30.5}, "clean": {"r2SCAN": 30.7, "PBEsol": 29.2, "RPBE": 25.2, "r2SCAN+rVV10": 31.8}}, "cut": {"bonds_broken_in_the_cell": "8 Co–Si of 2.30 Å, 12 Si–Si of 2.66 Å", "outermost_atoms": "4 Si on both faces", "gap_between_its_atomic_planes_ang": 1.53}, "perfect_crystal_r2SCAN": {"space_group": "Fm-3m (225)", "conventional_cell_to_which_the_indices_refer": {"a_ang": 5.313}, "atoms": [{"element": "Si", "neighbours_ang": "4 Co at 2.300, 6 Si at 2.656", "bader_charge_e": 0.61}, {"element": "Co", "neighbours_ang": "8 Si at 2.300", "bader_charge_e": -1.22}]}, "guest_in_the_crystal_r2SCAN": {"distance_from_the_cut's_middle_ang": 1.56, "neighbours_ang": "2 Si at 2.498, 2 Si at 2.517, 1 Si at 2.525, 3 Si at 2.547", "bader_charge_e": 1.16, "expansion_along_the_normal_ang": 0.12, "starts_on_the_coarser_mesh": [{"start": "one of the search's", "energy_eV": 0.9, "distance_from_the_cut's_middle_ang": 1.64, "neighbours_ang": "6 Si at 2.518, 2 Si at 2.543"}, {"start": "one of the search's", "ended": "as the one given"}], "structure": {"cell_ang": [[7.513, 0.0, 0.0], [3.757, 6.507, 0.0], [-3.757, -2.169, 12.387]], "atoms_ang": ["Si -0.197 -0.016 0.972", "Co 1.721 1.118 1.375", "Si -1.915 -1.150 2.398", "Si 1.786 1.105 3.798", "Co 3.635 2.183 4.631", "Si -0.046 0.012 5.410", "Si 3.634 2.209 6.935", "Co 5.479 3.339 7.605", "Si 1.896 1.001 8.505", "Si 5.501 3.455 9.899", "Si 3.877 2.155 11.626", "Si 1.888 3.345 0.757", "Co 3.778 4.312 1.528", "Si -0.109 2.146 2.370", "Si 3.716 4.346 3.859", "Co 5.599 5.464 4.585", "Si 1.787 3.250 5.479", "Si 5.613 5.502 6.873", "Co 7.540 6.563 7.706", "Si 3.641 4.379 8.479", "Si 7.872 6.681 9.978", "Co 9.681 7.942 10.760", "Si 5.495 5.219 11.776", "Si 3.634 -0.032 0.800", "Co 5.457 1.026 1.688", "Si 1.856 -1.064 2.304", "Si 5.554 1.080 3.949", "Co 7.449 2.177 4.642", "Si 3.715 0.011 5.396", "Si 7.413 2.210 6.918", "Co 9.247 3.233 7.896", "Si 5.662 1.214 8.423", "Si 9.566 2.847 10.108", "Co 11.076 4.332 10.834", "Si 7.881 1.943 11.651", "Si 5.665 3.133 0.844", "Co 7.490 4.307 1.536", "Si 3.617 2.158 2.332", "Si 7.465 4.339 3.865", "Co 9.358 5.393 4.681", "Si 5.554 3.277 5.336", "Si 9.371 5.412 6.966", "Co 11.250 6.544 7.733", "Si 7.343 4.396 8.347", "Si 11.395 6.501 10.022", "Co 13.442 7.221 10.888", "Si 9.568 5.823 11.548", "Ti 7.695 4.324 10.868"]}}, "guest_on_a_face_r2SCAN": {"face": "upper", "height_over_the_host's_outermost_atom_ang": -0.32, "neighbours_ang": "3 Si at 2.534, 3 Si at 2.581, 1 Si at 2.725", "bader_charge_e": 1.26, "work_function_eV": {"upper_face": 4.73, "lower_face": 5.24}, "starts_on_the_coarser_mesh": [{"start": "one of the search's", "ended": "as the one given"}], "structure": {"cell_ang": [[7.513, 0.0, 0.0], [3.757, 6.507, 0.0], [0.0, 0.0, 23.2]], "atoms_ang": ["Si 0.000 -0.001 6.367", "Co 1.879 1.083 7.020", "Si -1.877 -1.085 7.784", "Si 1.878 1.082 9.316", "Co 3.757 2.168 10.084", "Si 0.000 -0.001 10.851", "Si 3.757 2.168 12.385", "Co 5.635 3.252 13.151", "Si 1.899 1.034 13.872", "Si 5.460 3.480 15.410", "Si 3.757 2.168 16.750", "Si 1.878 3.254 6.376", "Co 3.756 4.337 7.020", "Si -0.001 2.167 7.784", "Si 3.755 4.338 9.316", "Co 5.635 5.421 10.084", "Si 1.878 3.252 10.851", "Si 5.635 5.421 12.385", "Co 7.513 6.506 13.151", "Si 3.704 4.344 13.872", "Si 7.798 6.544 15.410", "Co 9.595 7.934 16.179", "Si 5.183 5.280 17.035", "Si 3.756 -0.002 6.376", "Co 5.635 1.084 7.020", "Si 1.878 -1.084 7.784", "Si 5.636 1.084 9.316", "Co 7.513 2.168 10.084", "Si 3.757 -0.001 10.851", "Si 7.513 2.168 12.385", "Co 9.392 3.252 13.151", "Si 5.667 1.126 13.872", "Si 9.282 2.987 15.410", "Co 10.871 4.342 16.179", "Si 7.862 1.848 17.035", "Si 5.637 3.252 6.376", "Co 7.513 4.337 7.038", "Si 3.757 2.168 7.787", "Si 7.513 4.337 9.331", "Co 9.392 5.421 10.084", "Si 5.635 3.252 10.851", "Si 9.392 5.421 12.385", "Co 11.270 6.506 13.151", "Si 7.513 4.337 13.992", "Si 11.270 6.506 15.409", "Co 13.344 7.242 16.179", "Si 9.495 5.883 17.035", "Ti 7.513 4.337 16.717"]}}, "clean_slab_r2SCAN": {"work_function_eV": 5.18, "largest_move_from_the_crystal's_sites_ang": 0.13}, "rigid_opening_with_guests_r2SCAN": {"columns": ["opening_ang", "energy_J_per_m2", "traction_GPa"], "rows": ["0 | 0.0 | 0.12", "0.25 | 0.38 | 25.5", "0.45 | 0.945 | 29.6", "0.65 | 1.515 | 27.0", "0.9 | 2.109 | 20.6", "1.4 | 2.8 | 7.87", "2.2 | 3.098 | 1.86", "apart | 3.259 | –"]}, "rigid_opening_clean_r2SCAN": {"columns": ["opening_ang", "energy_J_per_m2", "traction_GPa"], "rows": ["0 | 0.0 | 0.26", "0.25 | 0.413 | 27.4", "0.45 | 1.008 | 30.7", "0.65 | 1.592 | 27.8", "0.9 | 2.206 | 21.7", "1.4 | 2.965 | 8.74", "2.2 | 3.303 | 2.13", "apart | 3.483 | –"]}, "run_times": ["r²SCAN relaxation of the crystal, in VASP (3 atoms): 308 s on 16 vCPUs (AMD EPYC).", "a search of cuts and their faces on the learned potential PET-MAD (12 atoms): 137 s on 16 vCPUs (AMD EPYC).", "r²SCAN relaxation of a slab, in VASP (12 atoms): 351 s on 16 vCPUs (AMD EPYC).", "r²SCAN trial of moments, in VASP (12 atoms): 298 s on 16 vCPUs (AMD EPYC).", "r²SCAN relaxation of a slab, from a shake, in VASP (12 atoms): 1,042 s on 16 vCPUs (AMD EPYC).", "a search of faces in a wider cell on the learned potential PET-MAD (48 atoms): 254 s on 16 vCPUs (Intel Xeon).", "r²SCAN relaxation of a slab, in VASP, 2 runs (48 atoms): 538 to 2,708 s each on 32 vCPUs (AMD EPYC, Intel Xeon).", "r²SCAN trial of moments, in VASP, 3 runs (48 atoms): 1,519 to 3,512 s each on 32 vCPUs (AMD EPYC, Intel Xeon).", "r²SCAN relaxation of a slab, from a shake, in VASP (48 atoms): 2,928 s on 32 vCPUs (AMD EPYC).", "a search of a guest's sites on the learned potential PET-MAD (48 atoms): 133 s on 16 vCPUs (AMD EPYC).", "r²SCAN single point of the closed cell, in VASP, 3 runs (48 atoms): 535 to 3,995 s each on 32 vCPUs (AMD EPYC, Intel Xeon).", "r²SCAN single point of a slab, in VASP, 4 runs (48 atoms): 1,134 to 8,435 s each on 32 vCPUs (AMD EPYC, Intel Xeon).", "r²SCAN single point of a partly opened cut, in VASP, 12 runs (48 atoms): 600 to 5,330 s each on 32 vCPUs (AMD EPYC, Intel Xeon).", "PBEsol relaxation of the crystal, in VASP (3 atoms): 21 s on 16 vCPUs (AMD EPYC).", "PBEsol single point of the closed cell, in VASP, 2 runs (48 atoms): 426 to 2,235 s each on 32 vCPUs (AMD EPYC).", "PBEsol single point of a slab, in VASP, 4 runs (48 atoms): 687 to 2,064 s each on 32 vCPUs (AMD EPYC, Intel Xeon).", "PBEsol single point of a partly opened cut, in VASP, 2 runs (48 atoms): 433 to 3,491 s each on 32 vCPUs (AMD EPYC).", "RPBE relaxation of the crystal, in VASP (3 atoms): 29 s on 16 vCPUs (AMD EPYC).", "RPBE single point of the closed cell, in VASP, 2 runs (48 atoms): 679 to 2,122 s each on 32 vCPUs (AMD EPYC).", "RPBE single point of a slab, in VASP, 4 runs (48 atoms): 578 to 1,977 s each on 32 vCPUs (AMD EPYC, Intel Xeon).", "RPBE single point of a partly opened cut, in VASP, 2 runs (48 atoms): 501 to 2,708 s each on 32 vCPUs (AMD EPYC).", "r²SCAN+rVV10 single point of the closed cell, in VASP, 2 runs (48 atoms): 1,139 to 2,954 s each on 32 vCPUs (AMD EPYC).", "r²SCAN+rVV10 single point of a slab, in VASP, 4 runs (48 atoms): 1,374 to 3,889 s each on 32 vCPUs (AMD EPYC, Intel Xeon).", "r²SCAN+rVV10 single point of a partly opened cut, in VASP, 2 runs (48 atoms): 1,111 to 3,306 s each on 32 vCPUs (AMD EPYC).", "r²SCAN relaxation of the crystal with its guest, in VASP, 2 runs (48 atoms): 1,793 to 3,286 s each on 32 vCPUs (AMD EPYC)."]}